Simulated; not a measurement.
{"material": "I4/mmm Bi₂O₂Se(112) on Pc Ag₂ZnSiO₄(010)", "family": "junctions of semiconductors and insulators", "design": {"substrate": "Ag2ZnSiO4", "film": "Bi2O2Se", "fit": 1}, "method": "One abrupt interface between two stoichiometric slabs in vacuum, at 0 K, with the film strained to the substrate. Indices are on the axes of each space group's standard setting. Each crystal was relaxed beforehand in r²SCAN+rVV10 in VASP. The learned potential PET-MAD ranked its faces and endings, and with D3 chose the arrangement, and but for magnetic metals and some other magnets set the film's thinning and inner displacements and each slab's far face, which DFT holds as they are. r²SCAN+rVV10 in our DFT code (PAW, 480 eV, dipole correction) relaxed up to 6 Å on each side of the interface, and the same atoms of each slab alone, for up to three pairs of endings. The values are those of the pair with the highest work of separation less the cost of its two cuts, which is the potential's less what the bare slabs gain in DFT. Band edges are those of the unstrained bulk crystals in HSE06, plus any spin–orbit shift, lined up by the atoms' potentials in each slab's middle, and followed to the interface along any field there. The spin–orbit shifts of Bi₂O₂Se are HSE06's own, on that build. They're how far the whole zone's edges move, against the mean potential, when the coupling is turned on. The spin–orbit shifts of Ag₂ZnSiO₄ are from r²SCAN in VASP. A bare slab's levels follow its field only until a band edge reaches the Fermi level, but the dipole follows it all the way, as the joined cell's levels do.", "check_against_measurements": {"summary": "The valence offsets were compared with published measurements on 103 pairs, whatever face was measured, and the conduction offsets on 40, many of them derived from measured gaps. They were 0.91 and 0.93 eV off (root mean square). Half of the valence offsets were within 0.38 eV, but 19 missed by over 1 eV, and the worst by 3.9 eV. Sorted afterwards, those with a face that is said to be made neutral by a partly filled plane, or with a warning of a field, did no better than predicting no change, and those with a gap of over 6 eV were about 1.2 eV off. The work and the dipole are unchecked. About a fifth of the library was added after this comparison: most of its magnets, ordered alloys and semimetals, every crystal of over 24 atoms, and those with Pr, Nd or a noble gas.", "properties": {"valence offset": {"bar": "missed, with a mean error in a change of 0.92 eV, against a bar of 0.35 and 1.76 for predicting no change", "least_change_taken_as_resolved": "0.95 eV"}, "conduction offset": {"bar": "missed, with a mean error in a change of 0.70 eV, against a bar of 0.35 and 1.42 for predicting no change", "least_change_taken_as_resolved": "0.95 eV"}}}, "known_limit": "Our DFT code often warns that a k-mesh, which is shifted off Γ, lacks the crystal's symmetry. For 107 bulk crystals with that warning, the HSE06 gaps were within 0.1 eV of VASP's. Its effect on the slabs is untested.", "warnings": ["Nothing tests how far the two crystals would react in time, or whether this interface could be grown. Other faces, endings or oxygen contents can give very different values."], "caution": "Some of these results are doubtful; see the notes after them.", "substrate": {"formula": "Ag2ZnSiO4", "space_group": "Pc", "lattice_lengths_A": [5.418, 5.459, 8.739], "face": "(010)", "cells_in_the_ending": 1, "outer_planes_before_relaxing": "AgZnO, O at 0.3 Å, AgSiO at 0.8 Å, O at 1.4 Å", "on_the_relaxed_bare_face": "each element's outermost atom lies at a depth of 0.0 Å for O, 0.4 Å for Ag, 0.7 Å for Zn and 0.8 Å for Si", "hse06_gap_eV": 2.18, "r2scan_rvv10_gap_without_spin_orbit_coupling_eV": 0.99, "spin_orbit_coupling_included": true, "bare_ionisation_energy_eV": 6.98, "bare_electron_affinity_eV": 4.81}, "film": {"formula": "Bi2O2Se", "space_group": "I4/mmm", "lattice_lengths_A": [3.884, 3.884, 12.224], "face": "(112)", "cells_in_the_ending": 1, "outer_planes_before_relaxing": "Bi, O₂Se at 0.7 Å, Bi at 1.5 Å, Bi at 2.5 Å", "on_the_relaxed_bare_face": "each element's outermost atom lies at a depth of 0.0 Å for Bi, 0.3 Å for Se and 0.4 Å for O", "note": "The lattice lengths are the unstrained crystal's, and the bare levels the strained film's.", "hse06_gap_eV": 0.86, "r2scan_rvv10_gap_without_spin_orbit_coupling_eV": 0.85, "spin_orbit_coupling_included": true, "bare_ionisation_energy_eV": null, "bare_electron_affinity_eV": null}, "fit": "1 cell of Bi₂O₂Se(112) on 1 of Ag₂ZnSiO₄(010), with [1-10] along [100], in 37.6 Å² and 125 atoms; the film is strained by +3.8% and −1.5% in the plane and −0.7% along its normal", "values": {"valence_offset_eV": 0.81, "conduction_offset_eV": -0.51, "work_of_separation_J_per_m2": 1.26, "shortest_distance_across_A": 2.24, "interface_dipole_eV": -0.84, "alignment": "straddling (type I), with the lower conduction edge in Bi₂O₂Se and the higher valence edge in Bi₂O₂Se"}, "standard_errors": {}, "definitions": {"valence_offset_eV": "The film's valence edge less the substrate's.", "conduction_offset_eV": "The film's conduction edge less the substrate's.", "work_of_separation_J_per_m2": "The energy to part the interface into two relaxed slabs, with the film still strained.", "shortest_distance_across_A": "The shortest distance between an atom of the substrate and one of the film.", "interface_dipole_eV": "How far joining raises the film's levels against the substrate's, from where a common vacuum level puts them."}, "search": ["the learned potential PET-MAD, with D3's dispersion, relaxed 32 placings, and has a work of separation of 1.25 J/m² for this one", "Ag₂ZnSiO₄ ends, before relaxing and in one cell of its face, in AgZnO, O at 0.3 Å, AgSiO at 0.8 Å, O at 1.4 Å", "Bi₂O₂Se ends, before relaxing and in one cell of its face, in Bi, O₂Se at 0.7 Å, Bi at 1.5 Å, Bi at 2.5 Å"], "other_endings": [], "bonding": "shortest distance across 2.24 Å (Bi–O, the film's atom first); contacts within 1.17 times their covalent radii and 0.7 Å of both atoms' shortest: Bi–O 2.7 per nm² at 2.24 Å, Se–Zn 2.7 per nm² at 2.47 Å, Se–Ag 2.7 per nm² at 2.80 Å", "structure": {"cell_A": [[5.418, 0.0, 0.0], [-0.117, 6.947, 0.0], [0.0, 0.0, 61.44]], "symbols": "O Zn Ag O O Ag Si O O Si Ag O O Ag Zn O O Zn Ag O O Ag Si O O Si Ag O O Ag Zn O O Zn Ag O O Ag Si O O Si Ag O O Ag Zn O O Zn Ag O O Ag Si O O Si Ag O O Ag Zn O O Zn Ag O O Ag Si O O Si Ag O O Ag Zn O Bi O O Se Bi Bi O O Se Bi Bi O O Se Bi Bi O O Se Bi Bi O O Se Bi Bi O O Se Bi Bi O O Se Bi Bi O O Se Bi Bi O O Se Bi", "substrate_atoms": 80, "positions_from_the_learned_potential_A": [[2.25, 6.5, 6.76], [0.16, 3.64, 7.49], [0.22, 0.05, 7.22], [1.98, 3.81, 7.11], [4.33, 5.03, 7.49], [2.63, 1.66, 7.26], [2.71, 5.21, 7.61], [4.94, 2.0, 8.21], [2.27, 5.39, 9.2], [-0.01, 1.7, 9.77], [-0.05, 5.24, 9.93], [1.58, 1.45, 9.88], [4.6, 0.39, 10.31], [2.7, 3.42, 10.3], [2.59, 6.92, 10.35], [5.01, 3.04, 10.63], [2.24, 6.5, 12.24], [-0.03, 3.46, 12.49], [-0.05, 6.92, 12.54], [1.87, 3.85, 12.57], [4.27, 4.94, 13.02], [2.66, 1.72, 13.04], [2.66, 5.18, 13.12], [4.98, 1.95, 13.65], [2.21, 5.43, 14.68], [0.01, 1.7, 15.2], [5.31, 5.2, 15.29], [1.62, 1.47, 15.31], [4.64, 0.38, 15.76], [2.72, 3.45, 15.79], [2.62, 6.93, 15.84], [5.01, 3.03, 16.08], [2.24, 6.5, 17.7], [-0.03, 3.46, 17.95], [-0.05, 6.92, 18.0], [1.87, 3.85, 18.02], [4.27, 4.94, 18.48], [2.66, 1.72, 18.5], [2.66, 5.18, 18.58], [4.98, 1.95, 19.11], [2.21, 5.43, 20.14], [0.01, 1.7, 20.66], [5.31, 5.2, 20.75], [1.62, 1.47, 20.77], [4.64, 0.38, 21.22], [2.72, 3.45, 21.25], [2.62, 6.93, 21.29], [5.01, 3.03, 21.54], [2.24, 6.5, 23.16], [-0.03, 3.46, 23.41], [-0.05, 6.92, 23.46], [1.87, 3.85, 23.48], [4.27, 4.94, 23.94], [2.66, 1.72, 23.96], [2.66, 5.18, 24.04], [4.98, 1.95, 24.57], [2.21, 5.43, 25.6], [0.01, 1.7, 26.12], [5.31, 5.2, 26.21], [1.62, 1.47, 26.22], [4.64, 0.38, 26.68], [2.72, 3.45, 26.71], [2.62, 6.93, 26.75], [5.01, 3.03, 27.0], [2.27, 6.48, 28.6], [5.35, 3.37, 28.9], [-0.03, 6.84, 28.84], [1.81, 3.87, 29.03], [4.25, 4.88, 29.37], [2.59, 1.72, 29.38], [2.65, 5.18, 29.53], [4.94, 1.81, 29.99], [2.29, 5.55, 31.08], [5.37, 1.8, 31.57], [-0.06, 5.56, 31.45], [1.57, 1.62, 31.71], [4.6, 0.6, 32.4], [2.31, 3.65, 32.61], [2.67, 0.14, 32.29], [4.9, 3.27, 32.15], [4.83, 4.8, 54.68], [0.71, 6.54, 54.34], [3.54, 6.53, 54.34], [2.15, 3.35, 54.34], [4.95, 1.26, 53.77], [2.12, 6.05, 52.73], [3.58, 0.95, 51.98], [0.85, 0.94, 51.98], [4.86, 4.41, 51.97], [2.21, 2.64, 51.34], [4.91, 0.36, 50.16], [0.84, 2.12, 49.47], [3.56, 2.11, 49.47], [2.13, 5.6, 49.48], [4.9, 3.86, 48.77], [2.19, 1.53, 47.67], [3.53, 3.29, 46.98], [0.83, 3.28, 46.98], [4.82, 6.77, 46.99], [2.17, 5.02, 46.28], [4.88, 2.7, 45.18], [0.8, 4.46, 44.49], [3.52, 4.44, 44.5], [2.21, 0.99, 44.5], [4.86, 6.19, 43.79], [2.15, 3.86, 42.69], [3.49, 5.63, 42.0], [0.79, 5.61, 42.01], [4.9, 2.16, 42.01], [2.25, 0.41, 41.3], [4.84, 5.03, 40.2], [0.76, 6.79, 39.52], [3.48, 6.78, 39.52], [2.17, 3.32, 39.53], [4.95, 1.58, 38.84], [2.11, 6.25, 37.71], [3.57, 1.05, 37.02], [0.87, 1.03, 37.03], [4.87, 4.59, 37.12], [2.21, 2.77, 36.39], [4.9, 0.7, 35.11], [0.79, 2.41, 34.69], [3.56, 2.39, 34.66], [2.12, 5.81, 34.37], [4.91, 4.08, 34.23]], "relaxed_positions_A": [[2.25, 6.5, 6.76], [0.16, 3.64, 7.49], [0.22, 0.05, 7.22], [1.98, 3.81, 7.11], [4.33, 5.03, 7.49], [2.63, 1.66, 7.26], [2.71, 5.21, 7.61], [4.94, 2.0, 8.21], [2.27, 5.39, 9.2], [-0.01, 1.7, 9.77], [-0.05, 5.24, 9.93], [1.58, 1.45, 9.88], [4.6, 0.39, 10.31], [2.7, 3.42, 10.3], [2.59, 6.92, 10.35], [5.01, 3.04, 10.63], [2.24, 6.5, 12.24], [-0.03, 3.46, 12.49], [-0.05, 6.92, 12.54], [1.87, 3.85, 12.57], [4.27, 4.94, 13.02], [2.66, 1.72, 13.04], [2.66, 5.18, 13.12], [4.98, 1.95, 13.65], [2.21, 5.43, 14.68], [0.01, 1.7, 15.2], [5.31, 5.2, 15.29], [1.62, 1.47, 15.31], [4.64, 0.38, 15.76], [2.72, 3.45, 15.79], [2.62, 6.93, 15.84], [5.01, 3.03, 16.08], [2.24, 6.5, 17.7], [-0.03, 3.46, 17.95], [-0.05, 6.92, 18.0], [1.87, 3.85, 18.02], [4.27, 4.94, 18.48], [2.66, 1.72, 18.5], [2.66, 5.18, 18.58], [4.98, 1.95, 19.11], [2.21, 5.43, 20.14], [0.01, 1.7, 20.66], [5.31, 5.2, 20.75], [1.62, 1.47, 20.77], [4.64, 0.38, 21.22], [2.72, 3.45, 21.25], [2.62, 6.93, 21.29], [5.01, 3.03, 21.54], [2.24, 6.5, 23.16], [-0.03, 3.46, 23.41], [-0.05, 6.92, 23.46], [1.87, 3.85, 23.48], [4.27, 4.94, 23.94], [2.66, 1.72, 23.96], [2.66, 5.18, 24.04], [4.98, 1.95, 24.57], [2.21, 5.43, 25.6], [0.01, 1.7, 26.12], [5.31, 5.2, 26.21], [1.62, 1.47, 26.22], [4.64, 0.38, 26.68], [2.72, 3.45, 26.71], [2.62, 6.93, 26.75], [5.01, 3.03, 27.0], [2.27, 6.49, 28.6], [5.36, 3.37, 28.9], [-0.01, 6.84, 28.85], [1.82, 3.87, 29.02], [4.25, 4.89, 29.36], [2.59, 1.73, 29.41], [2.66, 5.18, 29.52], [4.93, 1.81, 29.99], [2.3, 5.55, 31.07], [5.36, 1.8, 31.57], [-0.07, 5.54, 31.45], [1.57, 1.62, 31.7], [4.6, 0.59, 32.38], [2.33, 3.66, 32.58], [2.66, 0.14, 32.3], [4.9, 3.27, 32.15], [4.83, 4.8, 54.69], [0.71, 6.55, 54.35], [3.54, 6.53, 54.35], [2.15, 3.35, 54.35], [4.94, 1.26, 53.78], [2.11, 6.05, 52.74], [3.58, 0.95, 51.99], [0.84, 0.94, 51.99], [4.86, 4.41, 51.98], [2.21, 2.64, 51.34], [4.91, 0.36, 50.17], [0.83, 2.13, 49.48], [3.56, 2.11, 49.48], [2.13, 5.6, 49.49], [4.9, 3.86, 48.78], [2.18, 1.53, 47.68], [3.52, 3.29, 46.99], [0.83, 3.28, 46.99], [4.82, 6.77, 47.0], [2.17, 5.03, 46.29], [4.87, 2.7, 45.19], [0.79, 4.46, 44.5], [3.52, 4.45, 44.51], [2.21, 0.99, 44.51], [4.86, 6.19, 43.8], [2.14, 3.87, 42.7], [3.48, 5.63, 42.01], [0.79, 5.61, 42.02], [4.9, 2.16, 42.02], [2.25, 0.41, 41.31], [4.83, 5.03, 40.21], [0.75, 6.79, 39.53], [3.48, 6.78, 39.53], [2.17, 3.33, 39.53], [4.94, 1.57, 38.84], [2.1, 6.26, 37.72], [3.57, 1.05, 37.02], [0.87, 1.03, 37.03], [4.87, 4.59, 37.13], [2.2, 2.76, 36.4], [4.9, 0.7, 35.12], [0.79, 2.4, 34.69], [3.55, 2.38, 34.67], [2.12, 5.81, 34.37], [4.9, 4.07, 34.24]], "largest_force_eV_per_A": 0.07}, "notes_on_the_results": {"warnings": ["The slab of Bi₂O₂Se carries a field, by which its levels are put 0.21 eV lower at the interface than in its middle. The values are less sure for that.", "The comparison with measurements had no search of the whole zone, and took every spin–orbit shift from r²SCAN, so it doesn't test how the edges of Bi₂O₂Se are found here."], "why_null": "Values of bare_ionisation_energy_eV and bare_electron_affinity_eV that aren't known to be sound are left out."}, "run_times": ["structure search with the learned potential PET-MAD and D3 (125 atoms): 336 s on 16 vCPUs (AMD EPYC).", "r²SCAN+rVV10 potentials and edges of a bulk crystal in our DFT code, 2 runs (5 to 16 atoms): 5 to 14 s each on 16 vCPUs (AMD EPYC, Intel Xeon).", "HSE06 band edges of a bulk crystal in our DFT code, 2 runs (5 to 16 atoms): 6 to 18 s each on 16 vCPUs (AMD EPYC).", "r²SCAN+rVV10 relaxation of a slab in our DFT code, 3 runs (45 to 125 atoms): 53 to 161 s each on 16 vCPUs (AMD EPYC, Intel Xeon).", "r²SCAN+rVV10 single point of a slab in our DFT code, 3 runs (45 to 125 atoms): 36 to 171 s each on 16 vCPUs (AMD EPYC, Intel Xeon).", "HSE06 band edges of Ag₂ZnSiO₄, at listed points and over the zone, in our DFT code (16 atoms): 19 s on 16 vCPUs (Intel Xeon).", "HSE06 band edges of Bi₂O₂Se, at listed points and over the zone, in our DFT code (5 atoms): 14 s on 16 vCPUs (AMD EPYC).", "HSE06 band edges of Bi₂O₂Se over the zone, without and with spin–orbit coupling, each started from r²SCAN, in our DFT code (5 atoms): 34 s on 16 vCPUs (Intel Xeon)."]}